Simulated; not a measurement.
{"formula": "Ca3Pt7Ga2", "space_group": "R-3m", "property": "Bader charges", "method": {"name": "r²SCAN, with Bader's analysis of the density", "program": "our DFT code", "known_error": "In our tests on over 100 crystals, our DFT code's and VASP's mean charges of an element differed by 0.01 e in the median, and by about 0.3 e at most, in perchlorates, where our DFT code's match a calculation with all the electrons."}, "notes": ["Sites are numbered by element in the order of the structure's list, and are given only where an element's atoms differ by 0.05 e or more.", "A Bader charge is not an oxidation state: in a salt it's usually smaller, and in an alloy it also counts how the atoms share the space.", "Our own script averages the atoms' charges, and gives any maximum of the density on a bond between two like atoms of a non-metal or metalloid to those atoms.", "Electrons between the atoms, as in an electride, count as an atom's unless the density has a maximum there.", "The values leave out spin–orbit coupling."], "structure": {"cell": {"a": 5.529, "c": 24.885}, "sites": [["Ca", "3a", 0, 0, 0], ["Ca", "6c", 0, 0, 0.1405], ["Pt", "3b", 0, 0, 0.5], ["Pt", "18h", 0.1658, 0.8342, 0.2547], ["Ga", "6c", 0, 0, 0.3336]], "relaxed_in": "r²SCAN", "starting_structure": "a guess, made by putting other elements into another crystal's structure, and relaxing or resizing it with learned potentials"}, "values": {"mean_charges_e": {"Ca": 1.44, "Pt": -0.81, "Ga": 0.66}, "charges_of_unlike_sites_e": {"Pt1": -0.67, "Pt2": -0.83}, "mean_basin_volumes_Å3": {"Ca": 13.3, "Pt": 22.2, "Ga": 12.2}}, "ground_state": {"method": "r²SCAN", "program": "our DFT code", "energy_above_hull_meV_per_atom": 9, "magnetic_order": "none"}, "run_times": {"this_property": ["Our DFT code, r²SCAN single point with Bader charges (12 atoms, 500 k-points): 33 s on 4 vCPUs (AMD EPYC)."]}}